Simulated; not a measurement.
{"property": "nucleation of a metal on a surface: a small cluster, flat against heaped", "metal": "Ag", "atoms": 2, "substrate": "W(110), with half a layer of O in threefold hollows (2×1)", "series": ["Ag clusters on W(110), with half a layer of O in threefold hollows (2×1), by the number of atoms", "Clusters of 2 atoms on W(110), with half a layer of O in threefold hollows (2×1), by the metal", "Clusters of 2 Ag atoms, by the substrate"], "slab": "The slab was cut from the bulk crystal, with 4 atomic layers. The lowest 2 are held at the bulk's places. Its cell has 72 atoms.", "method": "Plane-wave PAW DFT, with a dipole correction, a 3×3 k-mesh and 0.15 eV of Gaussian smearing, from which the energies are extrapolated to none. r²SCAN+rVV10 (cutoff 570 eV) chose the structures. RPBE (510 eV) and PBEsol (510 eV) relaxed those again wherever they give a value, with no wider search. All are on r²SCAN+rVV10's lattice. In the DFT code each final energy had a search for lower electronic states with collinear spins, which doesn't try every magnetic order. There is no spin–orbit, zero-point or thermal term, and no vibrations were calculated. The free atom is in each method's lowest state, which needn't be the real atom's.", "search": "The learned potentials PET-MAD-S v1.6.0 and PET-OMat-S v1.0.0 (with D3) and a third one relaxed 350 random, grown and altered starts, and any that split or came within 4.3 Å of its periodic image was dropped. r²SCAN+rVV10 at 450 eV on a 2×2 k-mesh shifted off Γ began to relax 4 of their low structures, and went on with 3, of which 1 had the full settings. A potential also chose some of the relaxations' steps, but every structure here ends on DFT's own forces (at most 0.06 eV/Å, or 0.08 in the other relaxed methods).", "definitions": "A cluster is heaped if an atom sits on top of others, or stands over 1.2 Å above one and clearly further from the slab, so an upright one counts. Any other is called flat, and can be tilted, puckered or even three-dimensional. Either may be a saddle. One under which a bond of the slab has parted counts apart, as reacted. Reactions, alloying and defects weren't searched for. But for their difference, the energies are of the lower of flat and heaped, and a positive binding is a gain.", "known_errors": "This method missed our own marks against measurements. In r²SCAN+rVV10, dimers' binding on metals had a median error of 47% (0.09 eV; always guessing the measured median gives 34%), too strong in 6 of 14, with the right sign in 10 of 11 changes over 0.1 eV. Lone atoms' binding, nearly all on metals, had a median error of 26% (0.53 eV; always guessing the measured median gives 15%), too strong in 21 of 26, with the right sign in 48 of 62 changes over 0.1 eV. Whether the flat cluster of six is the lower gave the observed wetting in 50 of 59 pairs, and wrongly said 'wets' in 9 and 'does not wet' in 0, while guessing that metals alone are wetted gets 50. No nitride, silica or passivated face was among these. A search of twice the effort from another seed, on 25 random pairs of this sort, ended over 0.1 eV lower for 8 of 129 structures and as much higher for 1 (by at most 1.2 eV, or 11% of that one's binding against free atoms). It found 6 forms that the first hadn't, and missed 3. With a denser mesh (and a metal one layer thicker) or a wider sheet, the binding per atom of 12 clusters of four against free atoms moved by at most 0.09 eV (2%). Heaped less flat moved by at most 0.11 eV (10% of its mean size), but for one case whose new search missed the lowest heap, by 2.0 eV.", "energies_eV": {"binding per atom, against lone adatoms": {"r²SCAN+rVV10": 0.11, "RPBE": 0.07, "PBEsol": 0.12}, "binding of the last atom, against a lone adatom": {"r²SCAN+rVV10": 0.23, "RPBE": 0.13, "PBEsol": 0.24}, "energy per atom over the bulk metal": {"r²SCAN+rVV10": 0.55, "RPBE": 0.33, "PBEsol": 0.51}, "binding per atom, against free atoms": {"r²SCAN+rVV10": 2.63, "RPBE": 1.68, "PBEsol": 2.58}}, "agreement_on_the_sign": {"binding per atom, against lone adatoms": "all 3 methods agree"}, "forms_not_found": {"heaped": "Of the heaped structures that r²SCAN+rVV10 followed, 2 became flat."}, "structures_in_r²SCAN+rVV10": {"surface_cell_ang": [[10.95, 0.0], [-3.65, 10.32]], "flat": {"shape": "a line", "raised_atoms": 0, "distances_between_neighbours_ang": [2.8], "each_atom's_nearest_in_the_slab_ang": ["W 2.82, W 2.84, W 2.85, O 2.94, O 3.12", "W 2.80, W 2.84, W 2.86, O 2.99, O 3.04"], "heights_over_the_clean_slab's_highest_atom_but_H_ang": [1.12, 1.14], "largest_move_of_a_slab_atom_but_H_ang": 0.12, "bader_charge_e": -0.04, "atoms'_Hirshfeld_moments_muB": [0.0, 0.0], "moment_of_the_cell_muB": 0.0, "work_function_eV": 4.39, "binding_within_the_cluster_lifted_off_and_frozen_eV": 1.59, "binding_of_that_frozen_cluster_to_the_slab_eV": 3.66, "distance_to_its_periodic_image_ang": 8.2, "atoms_from_its_middle_ang": ["Ag -0.48 1.31 -0.01", "Ag 0.48 -1.31 0.01"], "nearest_slab_atoms_ang": ["W 0.89 0.27 -2.26", "W -0.01 2.86 -2.32", "W 1.81 -2.34 -2.28", "W -1.76 0.14 -2.26", "W -0.83 -2.45 -2.26", "O -3.19 1.07 -1.12", "O -2.28 -1.54 -1.12", "O 3.30 -1.50 -1.11", "O 2.44 1.11 -1.10", "O 1.46 3.68 -1.12"]}}, "lone_adatom": {"binding_against_the_free_atom_eV": {"r²SCAN+rVV10": 2.51, "RPBE": 1.62, "PBEsol": 2.46}, "in_r²SCAN+rVV10": {"each_atom's_nearest_in_the_slab_ang": ["W 2.79, W 2.81, W 2.81, O 2.95, O 3.03"], "heights_over_the_clean_slab's_highest_atom_but_H_ang": [1.08], "largest_move_of_a_slab_atom_but_H_ang": 0.06, "bader_charge_e": 0.01, "atoms'_Hirshfeld_moments_muB": [0.0], "moment_of_the_cell_muB": 0.0, "work_function_eV": 4.59}}, "free_atom's_unpaired_electrons": {"r²SCAN+rVV10": 1.0, "RPBE": 1.0, "PBEsol": 1.0}, "bulk_metal_cohesive_energy_eV": {"r²SCAN+rVV10": 3.17, "RPBE": 2.02, "PBEsol": 3.09}, "clean_slab_in_r²SCAN+rVV10": {"work_function_eV": 5.13}, "run_times": ["relaxations with a learned potential, and not DFT, 4 runs (73 to 74 atoms): 1 to 13 s each on one shared H100.", "search for a cluster's structures on the learned potential PET-MAD-S v1.6.0, 2 runs (73 to 74 atoms): 81 to 379 s each on 8 vCPUs (AMD EPYC, Intel Xeon).", "search for a cluster's structures on the learned potential PET-OMat-S v1.0.0, 2 runs (73 to 74 atoms): 96 to 231 s each on 8 vCPUs (AMD EPYC, Intel Xeon).", "r²SCAN+rVV10 points of a first look at a cluster, in the DFT code, 2 runs (73 to 74 atoms): 10 to 15 s each on one H100.", "r²SCAN+rVV10 points of a first look at a cluster (first steps chosen on PET-OMat-S v1.0.0, corrected to them), in the DFT code, 4 runs (73 to 74 atoms): 17 to 22 s each on one H100.", "r²SCAN+rVV10 points that relax a cluster (first steps chosen on PET-OMat-S v1.0.0, corrected to them), in the DFT code, 3 runs (73 to 74 atoms): 18 to 40 s each on one H100.", "r²SCAN+rVV10 points that relax a cluster, with the search for lower states (first steps chosen on PET-OMat-S v1.0.0, corrected to them), in the DFT code, 2 runs (73 to 74 atoms): 50 s each on one H100.", "RPBE points that relax a cluster, with the search for lower states (first steps chosen on PET-OMat-S v1.0.0, corrected to them), in the DFT code, 2 runs (73 to 74 atoms): 29 to 35 s each on one H100.", "PBEsol points that relax a cluster, with the search for lower states (first steps chosen on PET-OMat-S v1.0.0, corrected to them), in the DFT code, 2 runs (73 to 74 atoms): 30 s each on one H100.", "r²SCAN+rVV10 single points of a cluster lifted off its slab, with the search for lower states, in the DFT code (2 atoms): 11 s on one H100.", "r²SCAN+rVV10 relaxation of a clean slab (72 atoms): 1,632 s on 16 vCPUs (Intel Xeon).", "test of whether clusters break a slab's bonds, on the learned potential PET-MAD-S v1.6.0 (76 atoms): 94 s on 4 vCPUs (Intel Xeon).", "test of whether clusters break a slab's bonds, on the learned potential PET-OMat-S v1.0.0 (76 atoms): 73 s on 4 vCPUs (Intel Xeon).", "drawing of a cluster's random starts, 14 runs (73 to 78 atoms): 2 to 5 s each on 4 vCPUs (AMD EPYC, Intel Xeon).", "r²SCAN+rVV10 points of a first look at a cluster (first steps chosen on PET-MAD-S v1.6.0, corrected to them), in the DFT code (73 atoms): 18 s on one H100.", "RPBE relaxation of a clean slab, 2 runs (72 atoms): 111 to 597 s each on 16 vCPUs (Intel Xeon).", "PBEsol relaxation of a clean slab, 2 runs (72 atoms): 80 to 734 s each on 16 vCPUs (AMD EPYC, Intel Xeon).", "r²SCAN+rVV10 single point of a clean slab, with the search for lower states, in the DFT code (72 atoms): 975 s on 16 vCPUs (AMD EPYC).", "r²SCAN+rVV10 states of a free atom in the DFT code (1 atoms): 38 s on 8 vCPUs (AMD EPYC).", "r²SCAN+rVV10 relaxation of a bulk metal in the DFT code (1 atoms): 9 s on 8 vCPUs (AMD EPYC).", "RPBE single point of a clean slab, with the search for lower states, in the DFT code (72 atoms): 310 s on 16 vCPUs (AMD EPYC).", "RPBE states of a free atom in the DFT code (1 atoms): 11 s on 8 vCPUs (AMD EPYC).", "RPBE relaxation of a bulk metal in the DFT code (1 atoms): 8 s on 8 vCPUs (AMD EPYC).", "PBEsol single point of a clean slab, with the search for lower states, in the DFT code (72 atoms): 642 s on 16 vCPUs (AMD EPYC).", "PBEsol states of a free atom in the DFT code (1 atoms): 12 s on 8 vCPUs (AMD EPYC).", "PBEsol relaxation of a bulk metal in the DFT code (1 atoms): 8 s on 8 vCPUs (AMD EPYC)."]}